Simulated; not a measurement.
{"property": "nucleation of a metal on a surface: a small cluster, flat against heaped", "metal": "Mn", "atoms": 4, "substrate": "bare TiN(100)", "series": ["Mn clusters on bare TiN(100), by the number of atoms", "Clusters of 4 atoms on bare TiN(100), by the metal", "Clusters of 4 Mn atoms, by the substrate"], "slab": "The slab was cut from the bulk crystal, with 4 atomic layers. The lowest 2 are held at the bulk's places. Its cell has 104 atoms. ", "method": "Plane-wave PAW DFT, with a dipole correction, a 3×3 k-mesh and 0.15 eV of Gaussian smearing, from which the energies are extrapolated to none. r²SCAN+rVV10 (cutoff 510 eV) chose the structures. RPBE (510 eV) and PBEsol (510 eV) relaxed those again wherever they give a value, with no wider search. All are on r²SCAN+rVV10's lattice. In the DFT code each final energy had a search for lower electronic states with collinear spins, which doesn't try every magnetic order. There is no spin–orbit, zero-point or thermal term, and no vibrations were calculated. The free atom is in each method's lowest state, which needn't be the real atom's.", "search": "The learned potentials PET-MAD-S v1.6.0 and PET-OMat-S v1.0.0 (with D3) and a third one relaxed 450 random, grown and altered starts, and any that split or came within 4.3 Å of its periodic image was dropped. r²SCAN+rVV10 at 450 eV on a 2×2 k-mesh shifted off Γ began to relax 20 of their low structures, and went on with 8, of which 2 had the full settings. A potential also chose some of the relaxations' steps, but every structure here ends on DFT's own forces (at most 0.06 eV/Å, or 0.08 in the other relaxed methods).", "definitions": "A cluster is heaped if an atom sits on top of others, or stands over 1.2 Å above one and clearly further from the slab, so an upright one counts. Any other is called flat, and can be tilted, puckered or even three-dimensional. Either may be a saddle. One under which a bond of the slab has parted counts apart, as reacted. Reactions, alloying and defects weren't searched for. But for their difference, the energies are of the lower of flat and heaped, and a positive binding is a gain.", "known_errors": "This method missed our own marks against measurements. In r²SCAN+rVV10, dimers' binding on metals had a median error of 47% (0.09 eV; always guessing the measured median gives 34%), too strong in 6 of 14, with the right sign in 10 of 11 changes over 0.1 eV. Lone atoms' binding, nearly all on metals, had a median error of 26% (0.53 eV; always guessing the measured median gives 15%), too strong in 21 of 26, with the right sign in 48 of 62 changes over 0.1 eV. Whether the flat cluster of six is the lower gave the observed wetting in 50 of 59 pairs, and wrongly said 'wets' in 9 and 'does not wet' in 0, while guessing that metals alone are wetted gets 50. No nitride, silica or passivated face was among these. A search of twice the effort from another seed, on 25 random pairs of this sort, ended over 0.1 eV lower for 8 of 129 structures and as much higher for 1 (by at most 1.2 eV, or 11% of that one's binding against free atoms). It found 6 forms that the first hadn't, and missed 3. With a denser mesh (and a metal one layer thicker) or a wider sheet, the binding per atom of 12 clusters of four against free atoms moved by at most 0.09 eV (2%). Heaped less flat moved by at most 0.11 eV (10% of its mean size), but for one case whose new search missed the lowest heap, by 2.0 eV.", "energies_eV": {"heaped less flat, for the whole cluster (positive if flat is lower)": {"r²SCAN+rVV10": 0.57, "RPBE": 0.04}, "binding per atom, against lone adatoms": {"r²SCAN+rVV10": 0.86, "RPBE": 0.86, "PBEsol": 1.18}, "binding of the last atom, against a lone adatom": {"r²SCAN+rVV10": 1.62, "RPBE": 1.4, "PBEsol": 2.42}, "binding per atom, against free atoms": {"r²SCAN+rVV10": 2.46, "RPBE": 1.88, "PBEsol": 3.03}, "binding against two clusters, of 2 and 2 atoms": {"r²SCAN+rVV10": 1.67, "RPBE": 1.55, "PBEsol": 2.18}}, "agreement_on_the_sign": {"heaped less flat, for the whole cluster (positive if flat is lower)": "too close to tell, as a value is within 0.05 eV of zero", "binding per atom, against lone adatoms": "all 3 methods agree"}, "changes_of_form": ["In PBEsol the heaped cluster became flat."], "structures_in_r²SCAN+rVV10": {"surface_cell_ang": [[10.77, 0.0], [0.0, 10.77]], "flat": {"shape": "planar", "raised_atoms": 0, "distances_between_neighbours_ang": [2.67, 2.67, 2.67, 2.67], "each_atom's_nearest_in_the_slab_ang": ["N 2.04", "N 2.04", "N 2.04", "N 2.04"], "heights_over_the_clean_slab's_highest_atom_but_H_ang": [1.99, 1.99, 1.99, 1.99], "largest_move_of_a_slab_atom_but_H_ang": 0.12, "bader_charge_e": 0.54, "atoms'_Hirshfeld_moments_muB": [4.5, -4.5, 4.5, -4.5], "moment_of_the_cell_muB": 0.0, "work_function_eV": 4.15, "binding_within_the_cluster_lifted_off_and_frozen_eV": 3.02, "binding_of_that_frozen_cluster_to_the_slab_eV": 6.83, "distance_to_its_periodic_image_ang": 7.1, "atoms_from_its_middle_ang": ["Mn 0.37 -1.85 0.00", "Mn -1.85 -0.37 0.00", "Mn -0.37 1.85 0.00", "Mn 1.85 0.37 0.00"], "nearest_slab_atoms_ang": ["N -2.08 -0.42 -2.02", "N -0.42 2.08 -2.02", "N 2.08 0.42 -2.02", "N 0.42 -2.08 -2.02", "Ti 0.00 0.00 -2.15", "Ti -2.55 1.70 -2.06", "Ti 1.70 2.55 -2.06", "Ti 2.55 -1.70 -2.06", "Ti -1.70 -2.55 -2.06", "Ti -4.18 -0.84 -2.11", "Ti 4.18 0.84 -2.11", "Ti -0.84 4.18 -2.11", "Ti 0.84 -4.18 -2.11"]}, "heaped": {"shape": "three-dimensional", "raised_atoms": 1, "distances_between_neighbours_ang": [2.53, 2.63, 2.64, 2.69, 2.7], "each_atom's_nearest_in_the_slab_ang": ["Ti 3.91", "N 1.98", "N 1.94", "N 1.98"], "heights_over_the_clean_slab's_highest_atom_but_H_ang": [3.78, 1.96, 1.86, 1.96], "largest_move_of_a_slab_atom_but_H_ang": 0.12, "bader_charge_e": 0.43, "atoms'_Hirshfeld_moments_muB": [-4.4, 4.4, 4.0, 4.4], "moment_of_the_cell_muB": 7.6, "work_function_eV": 3.52, "binding_within_the_cluster_lifted_off_and_frozen_eV": 3.6, "binding_of_that_frozen_cluster_to_the_slab_eV": 5.68, "distance_to_its_periodic_image_ang": 7.1, "atoms_from_its_middle_ang": ["Mn -0.06 0.27 1.39", "Mn 1.75 0.91 -0.43", "Mn 0.27 -1.34 -0.53", "Mn -1.96 0.17 -0.43"], "nearest_slab_atoms_ang": ["N 0.30 -1.50 -2.46", "N 1.96 1.02 -2.40", "N -2.20 0.19 -2.40", "Ti -0.13 0.68 -2.50", "Ti -1.82 -1.96 -2.46", "Ti 2.43 -1.11 -2.46", "Ti 0.72 -3.61 -2.51", "Ti -2.63 2.31 -2.51", "Ti 1.54 3.15 -2.51", "Ti 4.06 1.45 -2.51", "Ti -4.30 -0.24 -2.51"]}}, "lone_adatom": {"binding_against_the_free_atom_eV": {"r²SCAN+rVV10": 1.61, "RPBE": 1.02, "PBEsol": 1.85}, "in_r²SCAN+rVV10": {"each_atom's_nearest_in_the_slab_ang": ["N 2.01"], "heights_over_the_clean_slab's_highest_atom_but_H_ang": [1.98], "largest_move_of_a_slab_atom_but_H_ang": 0.07, "bader_charge_e": 0.07, "atoms'_Hirshfeld_moments_muB": [4.8], "moment_of_the_cell_muB": 4.0, "work_function_eV": 3.42}}, "free_atom's_unpaired_electrons": {"r²SCAN+rVV10": 5.0, "RPBE": 5.0, "PBEsol": 5.0}, "clean_slab_in_r²SCAN+rVV10": {"work_function_eV": 2.77}, "other_runs": "Those of the lone adatom, the clean slab and the other references are in this pair's record of two atoms, and each smaller cluster's in its own.", "run_times": ["relaxations with a learned potential, and not DFT, 4 runs (108 atoms): 1 to 21 s each on one shared H100.", "search for a cluster's structures on the learned potential PET-MAD-S v1.6.0 (108 atoms): 616 s on 8 vCPUs (Intel Xeon).", "search for a cluster's structures on the learned potential PET-OMat-S v1.0.0 (108 atoms): 389 s on 8 vCPUs (Intel Xeon).", "r²SCAN+rVV10 points of a first look at a cluster, in the DFT code, 4 runs (108 atoms): 208 to 401 s each on 16 vCPUs (AMD EPYC, AMD EPYC 9755, Intel Xeon).", "r²SCAN+rVV10 points of a first look at a cluster (first steps chosen on PET-MAD-S v1.6.0, corrected to them), in the DFT code, 8 runs (108 atoms): 207 to 522 s each on 16 vCPUs (AMD EPYC, Intel Xeon).", "r²SCAN+rVV10 points of a first look at a cluster (first steps chosen on PET-OMat-S v1.0.0, corrected to them), in the DFT code, 8 runs (108 atoms): 194 to 468 s each on 16 vCPUs (AMD EPYC, AMD EPYC 9755, Intel Xeon).", "r²SCAN+rVV10 points that relax a cluster (first steps chosen on PET-OMat-S v1.0.0, corrected to them), in the DFT code, 4 runs (108 atoms): 121 to 574 s each on 16 vCPUs (AMD EPYC, AMD EPYC 9755, Intel Xeon).", "r²SCAN+rVV10 points that relax a cluster (first steps chosen on PET-MAD-S v1.6.0, corrected to them), in the DFT code, 3 runs (108 atoms): 264 to 307 s each on 16 vCPUs (AMD EPYC).", "r²SCAN+rVV10 points that relax a cluster, in the DFT code (108 atoms): 347 s on 16 vCPUs (Intel Xeon).", "r²SCAN+rVV10 points that relax a cluster, with the search for lower states (first steps chosen on PET-OMat-S v1.0.0, corrected to them), in the DFT code (108 atoms): 770 s on 32 vCPUs (AMD EPYC).", "r²SCAN+rVV10 points that relax a cluster, with the search for lower states (first steps chosen on PET-MAD-S v1.6.0, corrected to them), in the DFT code (108 atoms): 848 s on 32 vCPUs (AMD EPYC).", "RPBE points that relax a cluster, with the search for lower states (first steps chosen on PET-OMat-S v1.0.0, corrected to them), in the DFT code (108 atoms): 1,398 s on 32 vCPUs (AMD EPYC).", "PBEsol points that relax a cluster, with the search for lower states (first steps chosen on PET-OMat-S v1.0.0, corrected to them), in the DFT code (108 atoms): 5,623 s on 32 vCPUs (Intel Xeon).", "r²SCAN+rVV10 single points of a cluster lifted off its slab, with the search for lower states, in the DFT code, 2 runs (4 atoms): 225 to 785 s each on 8 vCPUs (AMD EPYC 9755, Intel Xeon).", "RPBE points that relax a cluster, with the search for lower states (first steps chosen on PET-MAD-S v1.6.0, corrected to them), in the DFT code (108 atoms): 1,297 s on 32 vCPUs (Intel Xeon).", "PBEsol points that relax a cluster, with the search for lower states (first steps chosen on PET-MAD-S v1.6.0, corrected to them), in the DFT code (108 atoms): 1,266 s on 32 vCPUs (AMD EPYC)."]}